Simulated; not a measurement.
{"formula": "LaNi3Pt2", "space_group": "Cmmm", "property": "magnetic ground state among collinear orders", "method": {"name": "r²SCAN", "program": "dft", "known_error": "On metals of V to Ni other than oxides and halides in our tests, it told rightly whether a magnet has a net moment or is an antiferromagnet in 82 of 96, made strong magnets' net moments 14% too large on average, and gave moments to 13 of 22 that have no magnetic order. Its competing phases and elements may have used any of our builds. Put on one zero, their energies agreed within 0.13 meV per atom in nine of ten, but about one magnetic run in fifty ended in another state."}, "notes": ["The moments are spins alone, and a site's is that within a sphere whose radius is about 0.4 of its atom's shortest bond.", "A label such as Ni1 counts that element's sites, in the structure's order.", "The values with spin–orbit coupling rest on a further run, with no atom moved and the spins started along c. All the others leave it out.", "Moments that are too large can reverse the polarisation's sign, as they do in iron.", "In our tests r²SCAN made most magnetic metals' net moments too large, a few by over half. A weak moment can be several times too large, and even a large one may not be real."], "caution": "Some of these results are doubtful; see the notes after them.", "structure": {"cell": {"a": 5.412, "b": 8.687, "c": 4.047}, "sites": [["La", "2a", 0, 0, 0], ["Ni", "2c", 0.5, 0, 0.5], ["Ni", "4i", 0, 0.3488, 0], ["Pt", "4f", 0.25, 0.25, 0.5]], "relaxed_in": "r²SCAN", "starting_structure": "a guess, made by putting other elements into another crystal's structure, and relaxing or resizing it with learned potentials"}, "values": {"magnetic_order": "ferromagnetic", "kind_of_order_is_decided_in_this_method": true, "net_moment_μB_per_formula_unit": 1.65, "magnetisation_T": 0.2, "site_moments_μB": {"La": -0.07, "Ni1": 0.62, "Ni2": 0.54, "Pt": 0.16}, "spin_polarisation_at_fermi_level_percent": -49, "with_spin_orbit": {"sizes_of_spin_moments_μB": {"Ni": 0.53, "Pt": 0.14}, "net_spin_moment_μB_per_formula_unit": 1.53}, "without_it_on_the_same_k_points": {"sizes_of_spin_moments_μB": {"Ni": 0.55, "Pt": 0.15}, "net_spin_moment_μB_per_formula_unit": 1.58}, "list_of_orders": [{"order": "parallel spins", "energy_meV_per_magnetic_atom": 0}, {"order": "spins opposed in half of the Ni2–Ni2 pairs at 3.20 Å and none at 4.05 Å (0.3 μB on Ni)", "energy_meV_per_magnetic_atom": 21}, {"order": "spins opposed in all of the Ni2–Ni2 pairs at 3.20 Å and none at 4.05 Å (0.2 μB on Ni)", "energy_meV_per_magnetic_atom": 23}, {"order": "no moments", "energy_meV_per_magnetic_atom": 25}]}, "ground_state": {"method": "r²SCAN", "program": "dft", "energy_above_hull_meV_per_atom": 0}, "notes_on_the_results": {"notes": ["By their coarse meshes of k-points, the list's energies can be several meV off.", "The polarisation is averaged over about 0.1 eV, and is negative since it favours the minority spin.", "This is the lowest state found from 14 collinear starts. The list's distances and energies, per Ni, are from rougher runs with fewer k-points, on the structure relaxed from parallel spins. With the two compared states relaxed and with the full k-points, the best other state lies 20 meV per Ni higher. The list leaves out further states, from +26 up."]}}